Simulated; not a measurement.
{"formula": "Nb3Ru4Zn", "space_group": "I4/mmm", "property": "Bader charges", "method": {"name": "r²SCAN, with Bader's analysis of the density", "program": "our DFT code", "known_error": "In our tests on over 100 crystals, our DFT code's and VASP's mean charges of an element differed by 0.01 e in the median, and by about 0.3 e at most, in perchlorates, where our DFT code's match a calculation with all the electrons."}, "notes": ["A Bader charge is not an oxidation state: in a salt it's usually smaller, and in an alloy it also counts how the atoms share the space.", "Our own script averages the atoms' charges, and gives any maximum of the density on a bond between two like atoms of a non-metal or metalloid to those atoms.", "Electrons between the atoms, as in an electride, count as an atom's unless the density has a maximum there."], "caution": "The crystal's structure or ground state is in some doubt; see the notes after the results.", "structure": {"cell": {"a": 4.407, "c": 12.457}, "sites": [["Nb", "2a", 0, 0, 0], ["Nb", "4e", 0, 0, 0.2561], ["Ru", "8g", 0, 0.5, 0.1238], ["Zn", "2b", 0, 0, 0.5]], "relaxed_in": "r²SCAN", "starting_structure": "a guess, made by putting other elements into another crystal's structure, and relaxing or resizing it with learned potentials"}, "values": {"mean_charges_e": {"Nb": 1.22, "Ru": -0.98, "Zn": 0.24}, "mean_basin_volumes_Å3": {"Nb": 12.8, "Ru": 17.8, "Zn": 11.4}}, "ground_state": {"method": "r²SCAN", "program": "our DFT code", "energy_above_hull_meV_per_atom": 0, "magnetic_order": "none"}, "notes_on_the_results": {"notes": ["The remaining notes are on the crystal's structure and ground state.", "Learned potentials relaxed some other structures of this formula and put them higher, and DFT didn't calculate them, so one may still be lower."]}, "run_times": {"this_property": ["Our DFT code, r²SCAN single point with Bader charges (8 atoms, 800 k-points): 29 s on 4 vCPUs (AMD EPYC)."]}}